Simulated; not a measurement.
{"film": "amorphous In–Zn oxide (In:Zn = 1:2)", "defect": "one F in place of an O", "series": "F atoms in place of O in amorphous In–Zn oxide (In:Zn = 1:2), from site to site", "method": "Plane-wave PAW DFT in our DFT code, at the one k-point (¼, ¼, ¼) and at the film's own fixed lattice. r²SCAN found the structures, with the middle of a smooth cutoff at 330 eV in the searches and then at 540 eV. HSE06, DD-PBE0 and HISS are single points at those structures, at 510 eV. DD-PBE0 has 1/ε∞ = 0.249 of exact exchange, by the film's calculated ε∞, and HISS is a double range-separated hybrid. An even number of electrons was relaxed without spin, and then tested for a lower magnetic state in r²SCAN, but not in the hybrids. \"HSE06, relaxed\" is no single point, but has each structure converged again in HSE06. At each charge DFT relaxed starting structures about the site. Where a first round of those gave a form of the wanted sort, with an even number of electrons, a learned potential proposed more. The lowest form of that sort was taken, which needn't be the lowest in the cell. Where hops were searched, it then settled, step by step, into any lower minimum that it reaches with its charge kept, either over less than 0.2 eV or, if that minimum is no hop away, by a way no higher than its lowest hop. The film wasn't annealed about it. At +1 it's the ion F⁻ at the chosen O's site, or within 2.5 Å of it. At −1, r²SCAN searched for a form that traps two further electrons on metals, of which one lies within 4.2 Å of that site or of the ion. Where there is none, or the level (+1/−1) lies over the conduction edge, it's a shallow donor as far as this search shows, and any such trap is at most metastable. Its starts had the ion at or beside its site, so that form and level are for an ion that has had no time to diffuse away. Parting into a neutral vacancy and a distant ion is often lower, and is estimated apart, where both were calculated. That adds the vacancy's formation energy to that of the added ion that is its cell's lowest in r²SCAN, with no interaction or barrier. Charge 0 wasn't searched, since all three traps of one electron that we tested gave it to the band in a larger cell. A hop moves the defect by over 1.5 Å, or changes which anions are bonded to each other. It keeps its charge all the way, and in r²SCAN has a barrier back of at least 0.15 eV. Ways on which the charge leaves for a band weren't aimed at, and don't count. A move of under 2.5 Å counts only if the ion both loses a metal and gains one. Changing places with an O was hardly searched. A hop may only cross the void that it's in, and leaving that can take several times as much, so the lowest doesn't show how mobile it is. Its hops were aimed at places between the film's atoms. Most leave its own site vacant, though an O may move in. Those by way of a second vacancy, which may be far lower, weren't searched. A hop's barrier is r²SCAN's highest saddle over the start, with no zero-point energy or correction for images. Where it has several, those within 0.1 eV of that one were tested too, and some lower ones, as where its prefactor is large. Its rate adds the waiting time over any of them that lengthens the wait by a quarter or more in some method. An untested one may still be the slowest. A rate is along that one way, and counts no time in any minimum but the start. A hop's end may fall further. A single hop may be undone, so these aren't the activation energies of diffusion. Climbing-image nudged elastic bands (NEBs) ran towards the likeliest neighbouring minima. A saddle was sought at each hump, and any that converged was relaxed down both sides, until saddles, or NEBs with no hump, joined the two ends, or a few rounds had run. The lowest hops found are given, with each sort of end in turn. Rates are from harmonic transition-state theory with quantum modes and no thermal expansion, times Skodje and Truhlar's tunnelling factor for a parabolic barrier. A prefactor is one saddle's rate divided by exp(−barrier/kT), so it includes the zero-point energy, which the barrier leaves out. Every method's rate has r²SCAN's prefactor, in which any other mode within 15 cm⁻¹ of zero counts as 15. The modes are the whole cell's, at the lower cutoff. Structures and charges are r²SCAN's. A way that was still unjoined after a few rounds of NEBs was dropped, unless those put it under every joined hop, in which case more were run. In, Ga and Zn count as bonded to O, F or N within 2.65, 2.35 and 2.5 Å, and to Cl within 0.35 more. Two anions are bonded within 2.1 Å, or 2.3 with Cl. A metal's count of O leaves out an added O₂. Its bond to O is broken or made if it passes that length by 0.15 Å on both sides.", "film's_making": "The film is modelled by 7 cubic, periodic and stoichiometric cells of 156 atoms, with no surface and no hydrogen of their own. A learned potential cooled each from a melt, at 10 K/ps from 1,900 to 700 K, at no pressure. 1 more of this film's cells was dropped for beginning to crystallise. r²SCAN relaxed the cells to zero pressure, though a cube keeps a shear stress of about 1 GPa, and aged them: it put a vacancy (neutral, and +2) or a proton at each O, or a hydride beside each metal atom, relaxed, undid that and relaxed again, and kept any form that was over 0.04 eV lower with no O–O or metal–metal bond. A wider search can still find lower ones. A sputtered or ALD film isn't made so, and its structure may differ.", "known_errors": "At 14 sites of seven such defects in two compositions, r²SCAN's search was repeated with about twice the starts and paths. Two, of F and Cl in an O's place, found lower starts and hadn't ended. Of the others' 14 lowest barriers, eight stayed within 0.05 eV, and six fell, by 3 to 23%, so a lower hop is often missed. Converged again in cells four times as large, in r²SCAN at the lower cutoff, 13 barriers moved by 0.06 eV (root mean square; 4% of their mean), and one of them by about 20%. Another, which moves 26 atoms, didn't converge there. At the same structures, 94 r²SCAN barriers, none of them O₂'s, differed in VASP by 0.05 eV (root mean square; 4% of their mean), and the oxide ion's by 9%. Against the RPA at the same structures, 131 barriers of F, Cl, N₂ and the oxide ion differed by 8% in r²SCAN, 4% in HSE06, 5% in DD-PBE0 and 14% in HISS (root mean squares, over their mean of 1.3 eV). These defects' prefactors weren't tested, and nor was the harmonic approximation.", "lab_check": "We know of no measured barrier or rate that is surely this defect's, so these values are unchecked.", "cell": {"atoms": "In24 Zn48 O84", "side_Å": 12.44, "film's_density_g/cm³": 6.17}, "site": "cell 3, site 80 (Zn4), an O that was chosen at random, apart from its cell's others", "charges": [{"charge": "+1", "start": {"it_is": "a fluoride ion", "its_anions": [{"atom": "F", "its_metals_(and_how_many_O_each_has)": "Zn at 1.96 Å (3 O), Zn at 2.08 Å (3 O), Zn at 2.13 Å (3 O)", "Bader_charge_e": -0.79}]}, "search": "18 relaxations at neighbouring places, 10 NEBs and 10 saddles, some of which may be the same", "hops": [{"hop": "F moves to another place", "its_move_Å": 2.75, "its_metals": {"kept": "Zn", "lost": "Zn2", "gained": "Zn2"}, "from_its_site_at_the_start_and_the_end_Å": [0.5, 2.9], "an_O_ends_within_1_Å_of_where_it_was": false, "saddles_on_the_way": 1, "film's_change": {"furthest_move": "F by 2.75 Å", "move_over_0.5_Å": "1 F, 2 O and 1 Zn", "bonds_broken": "1 In–O", "bonds_made": "2 Zn–O"}, "saddle": {"its_unstable_mode_moves_most": "F", "its_anions": [{"atom": "F", "its_metals_(and_how_many_O_each_has)": "Zn at 1.98 Å (3 O), Zn at 2.10 Å (4 O), Zn at 2.48 Å (4 O)", "Bader_charge_e": -0.81}], "atoms_within_3.5_Å_of_the_moving_F_xyz": "F 0.00 0.00 0.00; Zn -0.95 0.97 -1.43; Zn 1.53 -1.43 0.07; Zn 1.83 1.33 1.02; O 1.83 -0.40 1.79; O -2.21 1.43 -0.01; O 2.06 -0.61 -1.75; Zn -2.62 -0.01 1.41; O -0.99 -0.43 -2.84; Zn 1.92 1.21 -2.36; Zn 0.60 -1.43 2.90; O 0.17 2.21 -2.49; O 2.49 2.14 -0.65; O 0.86 -3.27 0.18; Zn -1.33 -3.18 0.25; Zn 0.87 -1.27 -3.12", "imaginary_wavenumber_cm⁻¹": 95}, "end": {"it_is": "a fluoride ion", "its_anions": [{"atom": "F", "its_metals_(and_how_many_O_each_has)": "Zn at 2.11 Å (3 O), Zn at 2.14 Å (4 O), Zn at 2.27 Å (5 O)", "Bader_charge_e": -0.81}]}, "end_over_the_start_eV": {"r²SCAN": 0.42, "HSE06": 0.41, "DD-PBE0": 0.42, "HISS": 0.45, "HSE06, relaxed": 0.4}, "barrier_eV": {"r²SCAN": 0.65, "HSE06": 0.62, "DD-PBE0": 0.63, "HISS": 0.66, "HSE06, relaxed": 0.62}, "barrier's_range_across_methods": {"eV": 0.04, "percent_of_their_mean": 7}, "zero-point_change_eV": 0.0, "rates": {"100 °C": {"prefactor_THz": 1.0, "log10_of_the_rate_per_second": {"r²SCAN": 3.3, "HSE06": 3.6, "DD-PBE0": 3.6, "HISS": 3.1, "HSE06, relaxed": 3.7}, "range_in_decades": 0.6}, "250 °C": {"prefactor_THz": 1.1, "log10_of_the_rate_per_second": {"r²SCAN": 5.8, "HSE06": 6.1, "DD-PBE0": 6.0, "HISS": 5.7, "HSE06, relaxed": 6.1}, "range_in_decades": 0.4}, "400 °C": {"prefactor_THz": 1.1, "log10_of_the_rate_per_second": {"r²SCAN": 7.2, "HSE06": 7.4, "DD-PBE0": 7.4, "HISS": 7.1, "HSE06, relaxed": 7.4}, "range_in_decades": 0.3}}}], "barriers_of_the_other_hops_that_were_found,_in_r²SCAN_at_the_lower_cutoff_eV": [1.58, 1.74, 2.18], "notes": ["r²SCAN's search also met a minimum 0.15 eV under the start, with the defect 3.4 Å away and 2 of the atoms moved by over 0.5 Å."]}], "note_on_the_runs": "A run of rough relaxations has up to four, with the time of all and the steps of the longest.", "run_times": ["rough r²SCAN relaxations of a search, in our DFT code, 5 runs (156 atoms): 338 to 754 s each on 4 vCPUs (AMD EPYC, AMD EPYC 9755).", "rough r²SCAN bands, with their saddles and descents, in our DFT code, 10 runs (156 atoms): 408 to 2,661 s each on 4 vCPUs (AMD EPYC, AMD EPYC 9755, Intel Xeon).", "r²SCAN saddle search and single point, in our DFT code (156 atoms): 593 s on 8 vCPUs (Intel Xeon).", "single points in HSE06, DD-PBE0, HISS, with the search for lower states, in our DFT code, 2 runs (156 atoms): 895 to 927 s each on 16 vCPUs (Intel Xeon).", "HSE06 saddle search and single point, in our DFT code (156 atoms): 804 s on 16 vCPUs (AMD EPYC 9755).", "r²SCAN relaxation and single point, in our DFT code (156 atoms): 727 s on 8 vCPUs (Intel Xeon).", "HSE06 relaxation and single point, in our DFT code (156 atoms): 536 s on 16 vCPUs (AMD EPYC 9755).", "the whole cell's rough r²SCAN force constants, by finite differences, in our DFT code, 2 runs (156 atoms): 13,566 to 14,350 s each on 4 vCPUs (AMD EPYC, AMD EPYC 9755)."]}